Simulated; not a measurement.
{"property": "local vibrational modes of a defect", "host": "β-Ga₂O₃", "formula": "Ga2O3", "defect": "C on a site of O paired with Sn on a site of Ga", "symbol": "C_O–Sn_Ga", "charge": "+1", "space_group_of_the_host": "C2/m", "series": ["Local modes of C on a site of O paired with another defect, in β-Ga₂O₃", "Local modes of C_O–Sn_Ga in β-Ga₂O₃, by charge", "Local modes of C_O–Sn_Ga(+1) across hosts"], "method": "Every value is calculated by DFT, and not measured, in the plane-wave PAW program VASP 6.6.1, and is in the meta-GGA r²SCAN unless it's under another method's name. The cell has 80 sites, on the lattice of r²SCAN in our DFT code, with one mean-value k-point, a cutoff of 500 eV and the PAW files C_GW_new, Ga_d_GW, O_GW_new and Sn_d. Its charge has a uniform background, and its forces no correction for that. Each run began with a rough one in PBEsol, from neutral atoms, whose mismatch in charge can set off a BRMIX warning there. The form and spin that it starts from were the lowest at this charge in HSE06, in a search of many sites, shapes and spins in our DFT code, on an earlier build, in which this charge is stable for some Fermi levels. That leaves out states whose carrier spreads into the host's bands. Such a search misses a lower form in about 4% of cases. r²SCAN relaxed that start, and moved the light atom (C#1) by ±0.02 Å along three axes. The other force constants began as the perfect supercell's in r²SCAN, with guessed springs for new bonds. Those that a local mode needs were then calculated, by further moves along it, until at least 95% of it lay along calculated moves. That analysis is by our own code. To compare methods, the screened hybrid HSE06 and the GGAs PBEsol and RPBE were each set to relax the defect in that cell, and to move it there along the highest of those modes, up to three (only the highest of a degenerate set), allowing for a small change in their shape. All keep that one lattice. Each method's own would change its values. There is no dispersion term, spin–orbit coupling, temperature or zero-point expansion of the lattice.", "lab_check": "For modes of heavier atoms, r²SCAN passed a check against 45 measured lines in semiconductors, with none in an oxide. It found no mode for one. Its harmonic values of the rest were 2.0% off on average and 9% at worst, and its changes between defects in one host were 8% off, with the right sign in 269 of the 270 that were over 3%. HSE06 was about 2% off, and PBEsol and RPBE 3 to 4% too low. Over both H and heavier atoms, 45 isotope shifts were 4.6% off. Most of the measured lines were read in abstracts, reviews and tables, and no mode in a gap of the host's bands was among them.", "known_error": "In 95 defects in oxides, nitrides and other crystals with wide gaps, a cell of about twice this size changed local modes by 0.5% on average and 2.6% at most, but for one that relaxed otherwise. A 2×2×2 k-mesh changed those of about 120 defects by 0.2% on average and 3% at most. Harder PAW files at 950 eV changed 115 defects' modes by 0.5% on average and 7% at most. Moving every atom changed three defects' by at most 0.2%. A mode near a band's edge can count as local in one cell and not in another, and one can be missed if it's weakly localised, above all in a gap, or if it lies mostly on a displaced neighbour. Under 1,000 cm⁻¹ HSE06's values, which come from its forces, are now and then rough. ", "definitions": "A local mode here lies outside the perfect crystal's phonon bands (over 1% above their top, or in a gap and 2.5% clear of them), and has at least 30% of its kinetic energy on the light atoms and their neighbours. The defect's other atoms may have modes of their own, which are given apart, and only where they were calculated and lie over 2% above the bands. The point group is that of the atoms within about 3 Å of the defect, to 0.05 Å. Modes that it makes degenerate are given as one, at their mean, since the cell's shape and its k-points can split them, and can lower the point group too. Wavenumbers are harmonic unless they're called anharmonic, and are for each element's commonest isotope. Whether a mode shows in infrared absorption or Raman scattering isn't calculated. A light atom's force constants and own wavenumbers are with every other atom held, along its three principal axes, and aren't lines of a spectrum. Its quartiles are those of the wavenumbers among which its kinetic energy along that axis is shared once all atoms move. Inside the host's bands these are rough, since they rest mostly on the perfect crystal's force constants, and are no sharp lines. A small v is a vacancy.", "structure_in_r²SCAN": {"shape": "One C lies 0.61 Å from a 3-fold site of O, with 1 O at 1.58 Å, 2 Ga at 1.94 Å and 1 Sn at 2.09 Å. One Sn lies on a 6-fold site of Ga, with 5 O at 2.04 to 2.20 Å and 1 C at 2.09 Å. Those two atoms are 2.09 Å apart.", "point_group": "Cs", "atoms_Å": {"C#1": "0.000 0.000 0.000", "O#2": "0.268 0.006 -1.556", "Ga#3": "0.868 1.528 0.815", "Ga#4": "0.865 -1.533 0.817", "Sn#5": "-2.070 -0.004 0.273"}, "largest_force_left_eV/Å": 0.008}, "electrons_in_r²SCAN": {"net_spin_μB": 0, "least_gap_within_one_spin_at_the_k_point_eV": 3.4, "energies_of_other_net_spins_above_it_unrelaxed_eV": {"2 μB": 3.54}}, "top_of_the_host's_phonon_bands_in_r²SCAN": "809 cm⁻¹, from the force constants of a perfect cell of 170 sites. Those lack the long-range field of the longest longitudinal optical waves, which may lie higher, or in a gap. Without that field a gap among the optical bands can also close, and a mode in it then isn't listed.", "local_modes": [{"r²SCAN_wavenumber_cm⁻¹": 842, "degeneracy": 1, "lies": "4% above the host's phonon bands, but so near them that the longest longitudinal optical waves, which the cell lacks, may reach it", "motion": "It mainly stretches Sn#5–C#1.", "shares_of_its_kinetic_energy": {"C#1": 0.89}, "moves_for_a_longest_of_1": {"C#1": "0.98 0.04 0.19", "O#2": "-0.12 0.00 -0.02"}, "changes_of_bonds_with_those_moves": {"C#1–Ga#3": -0.6, "C#1–Ga#4": -0.53, "C#1–Sn#5": 0.99}, "isotopes_in_r²SCAN": [{"change": "¹³C in place of ¹²C at C#1", "no_value": "It then mixes with other modes, or no longer counts as local."}], "by_method_cm⁻¹": {"r²SCAN": 842, "HSE06": 847, "PBEsol": 815, "RPBE": 828}, "methods'_range_as_%_of_their_mean": 3.9}], "light_atoms_in_r²SCAN": [{"atom": "C#1", "neighbours_Å": {"O#2": 1.579, "Ga#3": 1.937, "Ga#4": 1.94, "Sn#5": 2.088}, "principal_axes": [{"axis": "-0.98 -0.04 -0.19", "force_constant_eV/Å²": 28.9, "own_wavenumber_cm⁻¹": 809, "quartiles_cm⁻¹": [840, 840, 840]}, {"axis": "0.04 -1.00 0.00", "force_constant_eV/Å²": 25.4, "own_wavenumber_cm⁻¹": 759, "quartiles_cm⁻¹": [800, 800, 800]}, {"axis": "-0.19 -0.01 0.98", "force_constant_eV/Å²": 16.6, "own_wavenumber_cm⁻¹": 614, "quartiles_cm⁻¹": [590, 680, 680]}]}], "bonds_by_method_Å": {"C#1–O#2": {"r²SCAN": 1.579, "HSE06": 1.546, "PBEsol": 1.539, "RPBE": 1.561}}, "host_crystal": {"primitive_cell_Å": ["0.0000 3.0398 0.0000", "-1.3888 0.0000 5.6410", "6.1283 -1.5199 0.0022"], "supercell_matrices": {"80 sites": [[-1, 1, -1], [2, 0, -1], [-3, -1, -1]]}}, "run_times": ["r²SCAN relaxation, force constants and local modes, in VASP, in the small cell (80 atoms): 4,981 s on 16 vCPUs (AMD EPYC).", "HSE06 relaxation and displacements, in VASP, in the small cell (80 atoms): 3,403 s on 32 vCPUs (AMD EPYC).", "PBEsol relaxation and displacements, in VASP, in the small cell (80 atoms): 498 s on 16 vCPUs (AMD EPYC).", "RPBE relaxation and displacements, in VASP, in the small cell (80 atoms): 852 s on 16 vCPUs (AMD EPYC).", "r²SCAN single point at another spin, in VASP, in the small cell (80 atoms): 206 s on 16 vCPUs (AMD EPYC)."]}